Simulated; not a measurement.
{"series": "Adsorption of OHx on TiN(111), with a full layer of O in the places of the next N, and H on one O in three", "what_changes": "the number of H", "about": "These values are gathered from the members' own records, and the series may have further members that aren't given here. A pair of members is compared in the methods that have both. The methods disagree on it if two put it in opposite orders, each by more than any stated margin, and it's otherwise too close to tell if one is within that margin. Signs are counted likewise. A percentage is null where the mean size is within the margin. Agreement between methods doesn't show that they're right.", "quantities": [{"quantity": "adsorption energy, in eV", "methods_and_checks": ["Plane-wave PAW DFT, with one adsorbate in a periodic slab's cell. A learned potential proposed the poses, r²SCAN+rVV10 relaxed the best, and the other functionals took its lowest structure, which they relaxed again on metals and left as it was elsewhere, so another form may be lower in them. Each value is for the lowest structure found in which the adsorbate stays whole, counted from the clean slab and the free adsorbate, and is negative for binding. A member that reacted in every start, or in effect in its lowest structure, is missing. Reactions weren't searched for and no barrier was calculated, so a member with no remark on a lower product may be only metastable too. Members can also differ in their cell, as each one's coverage shows, and unlike surfaces in their slab's thickness and in how fully they're ended."], "members": [{"member": "O", "note": "1.1 per nm²; O bonded to the surface's Ti at 1.82 Å, with 3 Ti–N and 2 Ti–O bonds of the slab opened; its class is unchecked against measurements", "r²SCAN+rVV10": -6.28, "rev-vdW-DF2": -6.27, "vdW-DF2": -6.85, "RPBE": -6.19}, {"member": "OH", "note": "1.1 per nm²; O bonded to the surface's Ti at 1.81 Å, with 3 Ti–N bonds of the slab opened; the search also met a lower product of a reaction, at -3.80 eV in r²SCAN+rVV10; its class is unchecked against measurements", "r²SCAN+rVV10": -3.04, "rev-vdW-DF2": -3.09, "vdW-DF2": -3.63, "RPBE": -3.05}, {"member": "H2O", "note": "1.1 per nm²; hydrogen-bonded; its class is unchecked against measurements", "r²SCAN+rVV10": -0.66, "rev-vdW-DF2": -0.6, "vdW-DF2": -0.52}], "agreement": {"margin": 0.05, "all methods": {"on_each_member's_sign": {"agree": 3, "disagree": 0}, "on_each_pair's_order": {"agree": 3, "disagree": 0}}, "rev-vdW-DF2 against r²SCAN+rVV10": {"on_each_member's_sign": {"agree": 3, "disagree": 0}, "on_each_pair's_order": {"agree": 3, "disagree": 0}, "mean_difference": 0.00667, "mean_absolute_difference_as_percent_of_the_mean_size": 1.2, "mean_absolute_difference_in_changes_between_members_as_percent_of_their_mean_size": 2.0}, "vdW-DF2 against r²SCAN+rVV10": {"on_each_member's_sign": {"agree": 3, "disagree": 0}, "on_each_pair's_order": {"agree": 3, "disagree": 0}, "mean_difference": -0.34, "mean_absolute_difference_as_percent_of_the_mean_size": 13.0, "mean_absolute_difference_in_changes_between_members_as_percent_of_their_mean_size": 13.0}, "RPBE against r²SCAN+rVV10": {"on_each_member's_sign": {"agree": 2, "disagree": 0}, "on_each_pair's_order": {"agree": 1, "disagree": 0}, "mean_difference": 0.04, "mean_absolute_difference_as_percent_of_the_mean_size": 1.1, "mean_absolute_difference_in_changes_between_members_as_percent_of_their_mean_size": 3.1}}}]}